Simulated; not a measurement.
{"formula": "AlS", "space_group": "P6_3/mmc", "property": "band gap", "method": {"name": "HSE06, without phonons or spin–orbit coupling, but for the values that name the coupling", "program": "dft", "known_error": "In our tests on 150 semiconductors to which it gave 1 to 4 eV, HSE06 missed the measured gap by 0.3 eV on average, and was up to about 1 eV too narrow in ionic ones."}, "notes": ["HSE06's band edges were sought on its k-mesh, at points where the ground state's bands lie at or near their edges, and where its own levels pointed to a narrower gap. So a place that symmetry doesn't fix is usually taken from those bands, and is only rough.", "Coordinates of k are in the reciprocal axes of the conventional cell."], "structure": {"cell": {"a": 3.563, "c": 15.902}, "sites": [["Al", "4f", "1/3", "2/3", 0.1685], ["S", "4f", "1/3", "2/3", 0.6026]], "relaxed_in": "r²SCAN+rVV10", "starting_structure": "a guess, made by putting other elements into another crystal's structure, and relaxing or resizing it with learned potentials"}, "values": {"band_gap_eV": 2.14, "gap_type": "indirect", "valence_top_at": "near k = (0.06, 0, 0)", "conduction_bottom_at": "M", "least_direct_gap_eV": 3.17, "least_direct_gap_at": "near k = (0.42, 0, 0)", "band_gap_with_spin_orbit_eV": 2.14}, "ground_state": {"method": "r²SCAN+rVV10", "program": "dft", "energy_above_hull_meV_per_atom": 39, "band_gap_eV": 1.69, "magnetic_order": "none"}, "notes_on_the_results": {"notes": ["Spin–orbit coupling doesn't change the gap in r²SCAN on this structure, and so is taken not to change HSE06's."]}, "run_times": {"this_property": ["HSE06 single point with band energies (8 atoms, 98 k-points, bands at 6 k-points): 14 s on 16 vCPUs (Intel Xeon).", "r²SCAN single point, 2 runs (8 atoms): 5 s (98 k-points) and 6 s (363 k-points) on 4 vCPUs (Intel Xeon).", "r²SCAN single point with band energies, 2 runs (8 atoms, 98 k-points): 7 s (bands at 25 k-points) and 8 s (bands at 53 k-points) on 4 vCPUs (Intel Xeon).", "r²SCAN+SOC single point with band energies (8 atoms, 98 k-points, with a search for the band edges over many further k-points): 7 s on 16 vCPUs (Intel Xeon).", "Together these used 7.3 vCPU-minutes.", "Of these, the runs added for a study of the band edges with spin–orbit coupling (methods run: r²SCAN, r²SCAN+SOC) used 3.6 vCPU-minutes.", "A calculation may also rest on runs that weren't added for it."]}}